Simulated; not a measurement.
{"material": "R-3c Cr₂O₃(0001) on P6₃mc CdS(0001)A", "family": "junctions of semiconductors and insulators", "design": {"substrate": "CdS", "film": "Cr2O3", "fit": 1}, "method": "One abrupt interface between two stoichiometric slabs in vacuum, at 0 K, with the film strained to the substrate. Indices are on the axes of each space group's standard setting. Each crystal was relaxed beforehand in r²SCAN+rVV10 in VASP. The learned potential PET-MAD ranked its faces and endings, and with D3 chose the arrangement, and but for magnetic metals and some other magnets set the film's thinning and inner displacements and each slab's far face, which DFT holds as they are. r²SCAN+rVV10 in our DFT code (PAW, 480 eV, dipole correction) relaxed up to 6 Å on each side of the interface, and the same atoms of each slab alone, for up to three pairs of endings. The values are those of the pair with the highest work of separation less the cost of its two cuts, which is the potential's less what the bare slabs gain in DFT. Band edges are those of the unstrained bulk crystals in HSE06, plus any spin–orbit shift from r²SCAN in VASP, lined up by the atoms' potentials in each slab's middle, and followed to the interface along any field there.", "check_against_measurements": {"summary": "The valence offsets were compared with published measurements on 103 pairs, whatever face was measured, and the conduction offsets on 40, many of them derived from measured gaps. They were 0.91 and 0.93 eV off (root mean square). Half of the valence offsets were within 0.38 eV, but 19 missed by over 1 eV, and the worst by 3.9 eV. Sorted afterwards, those with a face that is said to be made neutral by a partly filled plane, or with a warning of a field, did no better than predicting no change, and those with a gap of over 6 eV were about 1.2 eV off. The work and the dipole are unchecked. About a fifth of the library was added after this comparison: most of its magnets, ordered alloys and semimetals, every crystal of over 24 atoms, and those with Pr, Nd or a noble gas.", "properties": {"valence offset": {"bar": "missed, with a mean error in a change of 0.92 eV, against a bar of 0.35 and 1.76 for predicting no change", "least_change_taken_as_resolved": "0.95 eV"}, "conduction offset": {"bar": "missed, with a mean error in a change of 0.70 eV, against a bar of 0.35 and 1.42 for predicting no change", "least_change_taken_as_resolved": "0.95 eV"}}}, "known_limit": "Our DFT code often warns that a k-mesh, which is shifted off Γ, lacks the crystal's symmetry. For 107 bulk crystals with that warning, the HSE06 gaps were within 0.1 eV of VASP's. Its effect on the slabs is untested.", "warnings": ["HSE06 can miss a magnet's gap by over 1 eV. It makes those of iron(III)'s and chromium(III)'s oxides too wide, and those of manganese(II)'s compounds too narrow.", "Nothing tests how far the two crystals would react in time, or whether this interface could be grown. Other faces, endings or oxygen contents can give very different values."], "caution": "Some of these results are doubtful; see the notes after them.", "substrate": {"formula": "CdS", "space_group": "P6_3mc", "lattice_lengths_A": [4.149, 4.149, 6.761], "face": "(0001)A", "cells_in_the_ending": 4, "outer_planes_before_relaxing": "Cd₃, S₄ at 0.8 Å", "on_the_relaxed_bare_face": "each element's outermost atom lies at a depth of 0.0 Å for Cd and 0.1 Å for S", "hse06_gap_eV": 2.19, "r2scan_rvv10_gap_without_spin_orbit_coupling_eV": 1.59, "spin_orbit_coupling_included": true, "bare_ionisation_energy_eV": 6.08, "bare_electron_affinity_eV": 3.89}, "film": {"formula": "Cr2O3", "space_group": "R-3c", "lattice_lengths_A": [4.943, 4.943, 13.626], "face": "(0001)", "cells_in_the_ending": 1, "outer_planes_before_relaxing": "Cr, O₃ at 0.9 Å, Cr at 1.9 Å, Cr at 2.3 Å", "on_the_relaxed_bare_face": "each element's outermost atom lies at a depth of 0.0 Å for Cr and 0.5 Å for O", "space_group_note": "The group is that without the spins. The cell was relaxed in a magnetic order of lower symmetry.", "note": "The lattice lengths are the unstrained crystal's, and the bare levels the strained film's.", "hse06_gap_eV": 4.54, "r2scan_rvv10_gap_without_spin_orbit_coupling_eV": 2.59, "spin_orbit_coupling_included": false, "bare_ionisation_energy_eV": 5.84, "bare_electron_affinity_eV": 1.3}, "fit": "3 cells of Cr₂O₃(0001) on 4 of CdS(0001)A, with [1-100] along [11-20], in 59.6 Å² and 176 atoms; the film is strained by −3.1% and −3.1% in the plane and +2.2% along its normal", "values": {"valence_offset_eV": -0.6, "conduction_offset_eV": 1.75, "work_of_separation_J_per_m2": 0.85, "shortest_distance_across_A": 2.35, "interface_dipole_eV": -0.84, "alignment": "straddling (type I), with the lower conduction edge in CdS and the higher valence edge in CdS"}, "standard_errors": {}, "definitions": {"valence_offset_eV": "The film's valence edge less the substrate's.", "conduction_offset_eV": "The film's conduction edge less the substrate's.", "work_of_separation_J_per_m2": "The energy to part the interface into two relaxed slabs, with the film still strained.", "shortest_distance_across_A": "The shortest distance between an atom of the substrate and one of the film.", "interface_dipole_eV": "How far joining raises the film's levels against the substrate's, from where a common vacuum level puts them."}, "search": ["the learned potential PET-MAD, with D3's dispersion, relaxed 32 placings of 2 pairs of endings, and has a work of separation of 1.29 J/m² for this one", "CdS(0001)A is made neutral by a partly filled outer plane, and ends, before relaxing and in 4 cells of its face, in Cd₃, S₄ at 0.8 Å", "Cr₂O₃ ends, before relaxing and in one cell of its face, in Cr, O₃ at 0.9 Å, Cr at 1.9 Å, Cr at 2.3 Å", "the potential has no spin, and was given Ga in place of Cr"], "other_endings": ["in the same DFT with CdS ending in S, Cd₄ at 2.5 Å, which ranks 0.44 J/m² behind: valence offset −0.46 eV, conduction offset +1.90 eV, dipole −1.27 eV and work of separation 0.44 J/m², with a bare ionisation energy of 6.66 eV for CdS and Cr–S nearest across (its joined cell's furthest atom, of S, moved 2.67 Å; less sure, for a field in a slab, next to no gap in the joined cell, a rearranged joined cell and a rearranged bare slab)"], "bonding": "shortest distance across 2.35 Å (Cr–S, the film's atom first); contacts within 1.17 times their covalent radii and 0.7 Å of both atoms' shortest: Cr–S 5.0 per nm² at 2.35–2.39 Å, O–Cd 1.7 per nm² at 2.41 Å, Cr–Cd 6.7 per nm² at 2.95–3.07 Å", "magnetism": ["bulk Cr₂O₃ is antiferromagnetic, with 2.8 µB on Cr, which came lowest from 10 collinear starts in VASP's r²SCAN before it was relaxed, by 23 meV for each magnetic atom; longer and non-collinear orders weren't tried, and the real crystal's may differ", "in our DFT code's spheres, which differ from VASP's, its magnetic atoms nearest the interface have 2.1 µB on Cr, against 2.1 µB on Cr at the bare face; inside the slab they have 2.3 µB on Cr", "Cr₂O₃'s cells are counted as magnetic ones, and its slab's moments needn't cancel", "with spins started as in the bulk, the joined cell has 0.0 µB, and its parts 0.0"], "moments_of_the_structures_atoms_bohr_magnetons": [0.0, 0.0, -0.0, 0.0, 0.0, -0.0, -0.0, -0.0, -0.0, -0.0, -0.0, -0.0, -0.0, -0.0, -0.0, -0.0, -0.0, -0.0, -0.0, -0.0, -0.0, -0.0, -0.0, -0.0, -0.0, -0.0, -0.0, -0.0, -0.0, -0.0, -0.0, -0.0, -0.0, -0.0, -0.0, -0.0, -0.0, -0.0, -0.0, -0.0, -0.0, -0.01, -0.0, -0.0, -0.01, -0.0, -0.0, -0.0, -0.01, -0.0, -0.02, -0.01, -0.02, -0.01, -0.01, -0.01, 2.03, -0.04, -0.04, -0.04, -2.17, 2.29, 0.0, 0.0, 0.0, -2.25, 2.24, 0.01, 0.01, 0.01, -2.27, 2.3, 0.0, 0.0, 0.0, -2.28, 2.28, 0.0, 0.0, 0.0, -2.28, 2.28, 0.0, -0.0, 0.0, -2.27, 2.27, 0.0, 0.0, 0.01, -2.3, 2.17, 0.0, 0.02, -0.0, -2.14, 2.03, -0.04, -0.04, -0.04, -2.17, 2.29, 0.0, 0.0, 0.0, -2.25, 2.24, 0.01, 0.01, 0.01, -2.27, 2.3, 0.0, 0.0, 0.0, -2.28, 2.28, 0.0, 0.0, 0.0, -2.28, 2.28, -0.0, 0.0, 0.0, -2.28, 2.28, 0.0, 0.01, 0.0, -2.31, 2.2, -0.0, 0.0, 0.02, -2.11, 2.03, -0.04, -0.04, -0.04, -2.17, 2.29, 0.0, 0.0, 0.0, -2.25, 2.24, 0.01, 0.01, 0.01, -2.27, 2.3, 0.0, 0.0, 0.0, -2.28, 2.28, 0.0, 0.0, 0.0, -2.28, 2.28, 0.0, 0.0, -0.0, -2.29, 2.28, 0.0, 0.0, 0.0, -2.3, 2.26, 0.01, -0.0, 0.0, -2.09], "structure": {"cell_A": [[8.298, 0.0, 0.0], [-4.149, 7.187, 0.0], [0.0, 0.0, 53.76]], "symbols": "Cd S S S S Cd Cd Cd Cd S S S S Cd Cd Cd Cd S S S S Cd Cd Cd Cd S S S S Cd Cd Cd Cd S S S S Cd Cd Cd Cd S S S S Cd Cd Cd Cd S S S S Cd Cd Cd Cr O O O Cr Cr O O O Cr Cr O O O Cr Cr O O O Cr Cr O O O Cr Cr O O O Cr Cr O O O Cr Cr O O O Cr Cr O O O Cr Cr O O O Cr Cr O O O Cr Cr O O O Cr Cr O O O Cr Cr O O O Cr Cr O O O Cr Cr O O O Cr Cr O O O Cr Cr O O O Cr Cr O O O Cr Cr O O O Cr Cr O O O Cr Cr O O O Cr Cr O O O Cr Cr O O O Cr", "substrate_atoms": 56, "positions_from_the_learned_potential_A": [[-0.06, 2.4, 6.53], [6.32, 1.29, 7.83], [4.14, 4.8, 7.46], [1.91, 1.29, 7.83], [-0.01, 4.65, 7.83], [2.19, 5.94, 8.49], [4.1, 2.54, 8.49], [-2.22, 5.96, 8.5], [-0.03, 2.43, 9.23], [2.07, 5.99, 11.1], [4.15, 2.39, 11.1], [-2.07, 5.99, 11.11], [0.0, 2.39, 11.61], [6.22, 1.2, 12.02], [4.15, 4.79, 12.02], [2.07, 1.2, 12.02], [-0.0, 4.79, 12.02], [6.22, 1.2, 14.56], [4.15, 4.79, 14.56], [2.07, 1.2, 14.56], [-0.0, 4.79, 14.56], [2.07, 5.99, 15.4], [4.15, 2.4, 15.4], [-2.07, 5.99, 15.4], [-0.0, 2.4, 15.4], [2.07, 5.99, 17.94], [4.15, 2.4, 17.94], [-2.07, 5.99, 17.94], [-0.0, 2.4, 17.94], [6.22, 1.2, 18.78], [4.15, 4.79, 18.78], [2.07, 1.2, 18.78], [-0.0, 4.79, 18.78], [6.22, 1.2, 21.32], [4.15, 4.79, 21.32], [2.07, 1.2, 21.32], [-0.0, 4.79, 21.32], [2.07, 5.99, 22.16], [4.15, 2.4, 22.16], [-2.07, 5.99, 22.16], [-0.0, 2.4, 22.16], [2.01, 6.05, 24.72], [4.04, 2.62, 24.69], [-1.94, 5.94, 24.67], [-0.1, 2.23, 24.7], [5.97, 1.3, 25.57], [4.15, 5.06, 25.56], [2.1, 1.17, 25.44], [0.07, 4.61, 25.46], [5.85, 0.67, 28.01], [4.93, 4.95, 27.97], [2.35, 0.93, 27.9], [0.64, 3.89, 27.97], [3.43, 3.12, 28.74], [-0.65, 5.94, 28.81], [-0.11, 1.16, 28.7], [-3.31, 5.81, 47.23], [3.45, 6.62, 47.0], [6.46, 1.93, 47.0], [5.04, 4.07, 47.0], [-0.55, 1.02, 46.02], [2.22, 5.81, 45.71], [6.47, 0.26, 44.67], [-0.56, 2.5, 44.67], [0.75, 0.28, 44.68], [-3.32, 5.81, 43.78], [-0.55, 1.02, 43.25], [-2.03, 6.55, 42.36], [4.99, 4.32, 42.36], [3.69, 6.55, 42.36], [2.22, 5.81, 41.36], [-3.31, 5.81, 41.03], [0.93, 0.27, 40.03], [6.37, 0.11, 40.03], [3.51, 5.06, 40.04], [-0.55, 1.02, 39.04], [2.22, 5.81, 38.71], [0.74, 1.76, 37.71], [3.6, 6.71, 37.71], [6.46, 1.76, 37.71], [-3.31, 5.81, 36.72], [-0.55, 1.02, 36.39], [3.69, 5.06, 35.39], [0.83, 0.11, 35.39], [-2.02, 5.06, 35.39], [2.22, 5.81, 34.53], [-3.31, 5.8, 33.97], [3.51, 6.56, 33.12], [6.37, 1.95, 33.08], [5.08, 4.14, 33.06], [-0.54, 1.02, 32.12], [2.22, 5.81, 31.8], [6.55, 0.22, 30.9], [-0.61, 2.49, 30.73], [0.77, 0.27, 30.68], [4.9, 5.71, 30.16], [4.98, 1.02, 47.23], [3.45, 1.83, 47.0], [2.31, 4.33, 47.0], [0.9, 6.47, 47.0], [3.6, 3.41, 46.02], [2.22, 1.02, 45.71], [2.32, 2.66, 44.67], [3.59, 4.9, 44.67], [4.89, 2.68, 44.68], [4.98, 1.02, 43.78], [3.6, 3.41, 43.25], [6.27, 1.76, 42.36], [0.84, 6.71, 42.36], [3.69, 1.76, 42.36], [2.22, 1.02, 41.36], [4.98, 1.02, 41.03], [5.08, 2.67, 40.03], [2.22, 2.51, 40.03], [3.51, 0.27, 40.04], [3.6, 3.41, 39.04], [2.22, 1.02, 38.71], [4.89, 4.16, 37.71], [3.6, 1.92, 37.71], [2.31, 4.16, 37.71], [4.98, 1.02, 36.72], [3.6, 3.41, 36.39], [3.69, 0.27, 35.39], [4.98, 2.51, 35.39], [6.27, 0.27, 35.39], [2.22, 1.02, 34.49], [4.98, 1.03, 33.96], [3.49, 1.75, 33.04], [2.23, 4.31, 33.1], [0.92, 6.54, 33.13], [3.59, 3.4, 32.1], [2.22, 1.0, 31.65], [2.29, 2.63, 30.72], [3.47, 4.85, 30.82], [4.9, 2.73, 30.71], [5.13, 1.02, 30.18], [0.84, 3.41, 47.23], [-0.7, 4.23, 47.0], [-1.84, 6.73, 47.0], [0.9, 1.68, 47.0], [-0.55, 5.81, 46.02], [-1.93, 3.41, 45.71], [-1.83, 5.06, 44.67], [3.59, 0.11, 44.67], [0.75, 5.07, 44.68], [0.83, 3.41, 43.78], [-0.55, 5.81, 43.25], [2.12, 4.16, 42.36], [0.84, 1.92, 42.36], [-0.46, 4.16, 42.36], [-1.93, 3.41, 41.36], [0.83, 3.41, 41.03], [0.93, 5.06, 40.03], [-1.93, 4.9, 40.03], [-0.64, 2.67, 40.04], [-0.55, 5.81, 39.04], [-1.93, 3.41, 38.71], [0.74, 6.55, 37.71], [-0.55, 4.32, 37.71], [-1.84, 6.55, 37.71], [0.84, 3.41, 36.72], [-0.55, 5.81, 36.39], [-0.46, 2.67, 35.39], [0.83, 4.9, 35.39], [2.12, 2.67, 35.39], [-1.93, 3.41, 34.49], [0.83, 3.41, 33.96], [-0.66, 4.16, 33.06], [-1.94, 6.74, 33.04], [0.95, 1.75, 33.04], [-0.55, 5.83, 32.12], [-1.94, 3.42, 31.69], [-1.8, 5.05, 30.74], [3.6, 0.15, 30.71], [0.75, 5.2, 30.84], [0.79, 3.53, 30.25]], "relaxed_positions_A": [[-0.06, 2.4, 6.53], [6.32, 1.29, 7.83], [4.14, 4.8, 7.46], [1.91, 1.29, 7.83], [-0.01, 4.65, 7.83], [2.19, 5.94, 8.49], [4.1, 2.54, 8.49], [-2.22, 5.96, 8.5], [-0.03, 2.43, 9.23], [2.07, 5.99, 11.1], [4.15, 2.39, 11.1], [-2.07, 5.99, 11.11], [0.0, 2.39, 11.61], [6.22, 1.2, 12.02], [4.15, 4.79, 12.02], [2.07, 1.2, 12.02], [0.0, 4.79, 12.02], [6.22, 1.2, 14.56], [4.15, 4.79, 14.56], [2.07, 1.2, 14.56], [0.0, 4.79, 14.56], [2.07, 5.99, 15.4], [4.15, 2.4, 15.4], [-2.07, 5.99, 15.4], [0.0, 2.4, 15.4], [2.07, 5.99, 17.94], [4.15, 2.4, 17.94], [-2.07, 5.99, 17.94], [0.0, 2.4, 17.94], [6.22, 1.2, 18.78], [4.15, 4.79, 18.78], [2.07, 1.2, 18.78], [0.0, 4.79, 18.78], [6.22, 1.2, 21.32], [4.15, 4.79, 21.32], [2.07, 1.2, 21.32], [0.0, 4.79, 21.32], [2.07, 5.99, 22.16], [4.15, 2.4, 22.16], [-2.07, 5.99, 22.16], [0.0, 2.4, 22.16], [2.05, 6.01, 24.68], [4.06, 2.55, 24.68], [-1.95, 5.94, 24.67], [-0.06, 2.23, 24.68], [6.03, 1.26, 25.49], [4.16, 4.99, 25.53], [2.1, 1.16, 25.41], [0.08, 4.63, 25.45], [5.96, 0.68, 27.94], [4.95, 4.77, 27.91], [2.35, 0.9, 27.93], [0.61, 3.96, 27.89], [3.34, 3.13, 28.72], [-0.65, 5.96, 28.78], [-0.07, 1.15, 28.68], [-3.32, 5.82, 47.32], [3.45, 6.63, 47.09], [6.45, 1.95, 47.09], [5.04, 4.09, 47.09], [-0.55, 1.03, 46.11], [2.21, 5.82, 45.8], [6.46, 0.28, 44.77], [-0.57, 2.52, 44.77], [0.74, 0.3, 44.77], [-3.32, 5.82, 43.87], [-0.56, 1.03, 43.34], [-2.03, 6.57, 42.45], [4.98, 4.33, 42.45], [3.69, 6.57, 42.45], [2.21, 5.82, 41.45], [-3.32, 5.82, 41.12], [0.92, 0.29, 40.13], [6.36, 0.12, 40.13], [3.5, 5.08, 40.13], [-0.55, 1.03, 39.13], [2.21, 5.82, 38.8], [0.73, 1.78, 37.81], [3.6, 6.73, 37.81], [6.45, 1.77, 37.81], [-3.32, 5.82, 36.81], [-0.55, 1.03, 36.48], [3.69, 5.08, 35.48], [0.83, 0.12, 35.48], [-2.03, 5.08, 35.48], [2.21, 5.82, 34.49], [-3.32, 5.82, 34.15], [3.52, 6.59, 33.17], [6.37, 1.93, 33.13], [5.05, 4.17, 33.12], [-0.54, 1.03, 32.1], [2.22, 5.83, 31.9], [6.49, 0.22, 30.89], [-0.59, 2.5, 30.79], [0.77, 0.26, 30.82], [4.91, 5.74, 30.09], [4.98, 1.03, 47.32], [3.45, 1.84, 47.09], [2.3, 4.34, 47.09], [0.89, 6.48, 47.09], [3.6, 3.42, 46.11], [2.21, 1.03, 45.8], [2.31, 2.67, 44.77], [3.58, 4.91, 44.77], [4.89, 2.69, 44.77], [4.98, 1.03, 43.87], [3.59, 3.43, 43.34], [6.27, 1.78, 42.45], [0.83, 6.73, 42.45], [3.69, 1.77, 42.45], [2.21, 1.03, 41.45], [4.98, 1.03, 41.12], [5.07, 2.68, 40.13], [2.21, 2.52, 40.13], [3.5, 0.29, 40.13], [3.59, 3.43, 39.13], [2.21, 1.03, 38.8], [4.88, 4.17, 37.81], [3.6, 1.94, 37.81], [2.3, 4.17, 37.81], [4.98, 1.03, 36.81], [3.59, 3.43, 36.48], [3.69, 0.29, 35.48], [4.98, 2.52, 35.48], [6.27, 0.29, 35.48], [2.21, 1.03, 34.48], [4.98, 1.03, 34.15], [3.51, 1.79, 33.15], [2.22, 4.3, 33.16], [0.89, 6.57, 33.18], [3.58, 3.41, 32.08], [2.21, 1.02, 31.85], [2.26, 2.65, 30.82], [3.5, 4.91, 30.82], [4.89, 2.69, 30.79], [5.1, 1.02, 30.1], [0.83, 3.43, 47.32], [-0.7, 4.24, 47.09], [-1.85, 6.74, 47.09], [0.89, 1.69, 47.09], [-0.55, 5.82, 46.11], [-1.94, 3.43, 45.8], [-1.84, 5.07, 44.77], [3.58, 0.12, 44.77], [0.74, 5.09, 44.77], [0.83, 3.43, 43.87], [-0.56, 5.82, 43.34], [2.12, 4.17, 42.45], [0.83, 1.94, 42.45], [-0.46, 4.17, 42.45], [-1.94, 3.43, 41.45], [0.83, 3.43, 41.12], [0.92, 5.08, 40.13], [-1.94, 4.92, 40.13], [-0.65, 2.68, 40.13], [-0.55, 5.82, 39.13], [-1.94, 3.43, 38.8], [0.73, 6.57, 37.81], [-0.55, 4.33, 37.81], [-1.84, 6.57, 37.81], [0.83, 3.43, 36.81], [-0.55, 5.82, 36.48], [-0.46, 2.68, 35.48], [0.83, 4.92, 35.48], [2.12, 2.68, 35.48], [-1.94, 3.43, 34.47], [0.82, 3.43, 34.15], [-0.64, 4.19, 33.12], [-1.94, 6.71, 33.15], [0.91, 1.78, 33.15], [-0.56, 5.86, 32.09], [-1.95, 3.43, 31.82], [-1.83, 5.07, 30.76], [3.6, 0.19, 30.83], [0.77, 5.21, 30.83], [0.77, 3.53, 30.2]], "largest_force_eV_per_A": 0.079}, "notes_on_the_results": {"warnings": ["Alone, the slab of CdS carries a field, by which its bare levels were moved 0.22 eV.", "CdS's bare levels, and so the dipole, are those of its partly filled plane, and may be far from a real surface's. So may the line-up, where the crystals hardly bond.", "The joined cell has rearranged, moving an atom of Cd in CdS by 1.4 Å, and another search could end elsewhere."]}, "run_times": ["structure search with the learned potential PET-MAD and D3 (176 atoms): 535 s on 16 vCPUs (AMD EPYC).", "r²SCAN+rVV10 potentials and edges of a bulk crystal in our DFT code, 2 runs (4 to 10 atoms): 5 to 21 s each on 16 vCPUs (AMD EPYC, Intel Xeon).", "HSE06 band edges of a bulk crystal in our DFT code, 2 runs (4 to 10 atoms): 23 to 43 s each on 16 vCPUs (Intel Xeon).", "r²SCAN+rVV10 relaxation of a slab in our DFT code, 5 runs (56 to 176 atoms): 40 to 2,172 s each on 16 vCPUs (Intel Xeon).", "r²SCAN+rVV10 single point of a slab in our DFT code, 2 runs (176 atoms): 609 to 839 s each on 60 vCPUs (AMD EPYC, Intel Xeon).", "r²SCAN+rVV10 single point of a slab in our DFT code, 3 runs (56 to 120 atoms): 65 to 466 s each on 16 vCPUs (AMD EPYC, Intel Xeon)."]}